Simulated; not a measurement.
{"formula": "Hf10CuSb5", "space_group": "I422", "property": "orbital make-up of the electronic states", "method": {"name": "r²SCAN, with Löwdin's projections of the states", "program": "our DFT code", "known_error": "In our tests on 61 crystals, our DFT code and VASP agreed within 0.05 eV on a centre and 1 point on a share nine times in ten, but another choice of orbitals often changes a share by 10 to 60% of itself, and typically moves a centre by 0.1 eV, or by 0.3 for an early metal's d and 0.7 for a metal's p."}, "notes": ["Our DFT code projects the states on free atoms' orbitals, made orthogonal by Löwdin's method, and our own script averages over energy, so counts and shares are approximate.", "A shell's centre is the mean energy of the middle 80% of its filled states, over all its element's atoms, and its marks are the means around their 10% and 90% points. Its count includes its share of the bonds, so a formally empty shell has one too.", "Energies are from the Fermi level, and states are counted down to −12 eV, or −17 for Hf 5d, Sb 5s and Sb 5p. A shell may have gaps between its marks, so its centre is a mean and needn't be a level. Weight in a distant band can pull a mark far out, and the centre too.", "Densities of states are of both spins, and are converged to about 5%, except beside narrow peaks and in dips. Those at the Fermi level are averaged over about 0.1 eV, so beside a steep edge they take in its tail.", "The rest of the states lies in shells that aren't named, such as most elements' outer s, or in no orbital, as between the atoms. Most metals' empty p shells aren't projected on, so their neighbours' counts and shares take in part of that weight.", "These states are calculated without spin–orbit coupling, which would split Hf 5d and Sb 5p."], "values": {"filled_shells": {"Hf 5d": {"electrons_per_atom": 3.2, "centre_eV": -2.05, "lower_mark_eV": -6.2, "upper_mark_eV": -0.4}, "Cu 3d": {"electrons_per_atom": 9.6, "centre_eV": -3.36, "lower_mark_eV": -4.0, "upper_mark_eV": -2.4}, "Sb 5s": {"electrons_per_atom": 1.4, "centre_eV": -10.71, "lower_mark_eV": -11.6, "upper_mark_eV": -8.0}, "Sb 5p": {"electrons_per_atom": 3.5, "centre_eV": -4.15, "lower_mark_eV": -6.1, "upper_mark_eV": -2.2}}, "states_at_the_fermi_level_per_eV_per_atom": 0.48, "mean_states_per_eV_per_atom_in_ranges_from_the_fermi_level": {"−1.5 to 0 eV": 0.85, "−0.3 to 0 eV": 0.46, "0 to 0.3 eV": 0.49, "0 to 1.5 eV": 0.56}, "shares_at_the_fermi_level_percent": {"Hf 5d": 84, "Sb 5p": 5, "Cu 3d": 2, "Sb 5s": 1, "the rest": 8}, "states_at_the_fermi_level_per_eV_per_atom_of_its_element": {"Hf 5d": 0.65, "Cu 3d": 0.12, "Sb 5s": 0.01, "Sb 5p": 0.079}}, "structure": {"cell": {"a": 10.97, "c": 5.535}, "sites": [["Hf", "4c", 0, 0.5, 0], ["Hf", "16k", 0.0756, 0.2176, 0.2426], ["Cu", "2a", 0, 0, 0], ["Sb", "2b", 0, 0, 0.5], ["Sb", "8j", 0.1643, 0.6643, 0.25]], "relaxed_in": "r²SCAN", "starting_structure": "a guess, made by putting other elements into another crystal's structure, and relaxing or resizing it with learned potentials"}, "ground_state": {"method": "r²SCAN", "program": "our DFT code", "energy_above_hull_meV_per_atom": 0, "magnetic_order": "none"}, "notes_on_the_results": {"notes": ["Within 1.5 eV of the Fermi level the density of states, per eV and atom and averaged over about 0.1 eV, is highest (1.17) at −0.75 eV. It stays above half of that from −1.33 to −0.28 eV. Within 1.5 eV of the Fermi level it is lowest (0.39) at +0.90 eV."]}, "run_times": {"this_property": ["Our DFT code, r²SCAN single point with density of states (16 atoms, 7×7×7 k-mesh, 13×13×13 k-mesh for the density of states): 4.5 min on 16 vCPUs (Intel Xeon)."]}}